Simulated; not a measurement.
{"material": "P2/c InTaO₄(11-1) on I-42m Ag₂BaGeS₄(001)", "family": "junctions of semiconductors and insulators", "design": {"substrate": "Ag2BaGeS4", "film": "InTaO4", "fit": 1}, "method": "One abrupt interface between two stoichiometric slabs in vacuum, at 0 K, with the film strained to the substrate. Indices are on the axes of each space group's standard setting. Each crystal was relaxed beforehand in r²SCAN+rVV10 in VASP. The learned potential PET-MAD ranked its faces and endings, and with D3 chose the arrangement, and but for magnetic metals and some other magnets set the film's thinning and inner displacements and each slab's far face, which DFT holds as they are. r²SCAN+rVV10 in our DFT code (PAW, 480 eV, dipole correction) relaxed up to 6 Å on each side of the interface, and the same atoms of each slab alone, for up to three pairs of endings. The values are those of the pair with the highest work of separation less the cost of its two cuts, which is the potential's less what the bare slabs gain in DFT. Band edges are those of the unstrained bulk crystals in HSE06, plus any spin–orbit shift from r²SCAN in VASP, lined up by the atoms' potentials in each slab's middle, and followed to the interface along any field there.", "check_against_measurements": {"summary": "The valence offsets were compared with published measurements on 103 pairs, whatever face was measured, and the conduction offsets on 40, many of them derived from measured gaps. They were 0.91 and 0.93 eV off (root mean square). Half of the valence offsets were within 0.38 eV, but 19 missed by over 1 eV, and the worst by 3.9 eV. Sorted afterwards, those with a face that is said to be made neutral by a partly filled plane, or with a warning of a field, did no better than predicting no change, and those with a gap of over 6 eV were about 1.2 eV off. The work and the dipole are unchecked. About a fifth of the library was added after this comparison: most of its magnets, ordered alloys and semimetals, every crystal of over 24 atoms, and those with Pr, Nd or a noble gas.", "properties": {"valence offset": {"bar": "missed, with a mean error in a change of 0.92 eV, against a bar of 0.35 and 1.76 for predicting no change", "least_change_taken_as_resolved": "0.95 eV"}, "conduction offset": {"bar": "missed, with a mean error in a change of 0.70 eV, against a bar of 0.35 and 1.42 for predicting no change", "least_change_taken_as_resolved": "0.95 eV"}}}, "known_limit": "Our DFT code often warns that a k-mesh, which is shifted off Γ, lacks the crystal's symmetry. For 107 bulk crystals with that warning, the HSE06 gaps were within 0.1 eV of VASP's. Its effect on the slabs is untested.", "warnings": ["Nothing tests how far the two crystals would react in time, or whether this interface could be grown. Other faces, endings or oxygen contents can give very different values."], "caution": "Some of these results are doubtful; see the notes after them.", "substrate": {"formula": "Ag2BaGeS4", "space_group": "I-42m", "lattice_lengths_A": [6.813, 6.813, 8.001], "face": "(001)", "cells_in_the_ending": 1, "outer_planes_before_relaxing": "Ag, S₂ at 0.7 Å, BaGe at 2.0 Å (the cut goes through a plane of Ag₂, and leaves it partly filled, with Ag)", "on_the_relaxed_bare_face": "each element's outermost atom lies at a depth of 0.0 Å for S, 0.1 Å for Ag, 1.2 Å for Ge and 1.4 Å for Ba", "hse06_gap_eV": 1.63, "r2scan_rvv10_gap_without_spin_orbit_coupling_eV": 0.98, "spin_orbit_coupling_included": true, "bare_ionisation_energy_eV": 5.38, "bare_electron_affinity_eV": 3.75}, "film": {"formula": "InTaO4", "space_group": "P2/c", "lattice_lengths_A": [4.837, 5.782, 5.162], "face": "(11-1)", "cells_in_the_ending": 1, "outer_planes_before_relaxing": "O₂, O at 0.4 Å, InTaO at 1.0 Å, InTaO at 1.3 Å", "on_the_relaxed_bare_face": "each element's outermost atom lies at a depth of 0.0 Å for O, 0.8 Å for In and 0.9 Å for Ta", "note": "The lattice lengths are the unstrained crystal's, and the bare levels the strained film's.", "hse06_gap_eV": 5.36, "r2scan_rvv10_gap_without_spin_orbit_coupling_eV": 4.31, "spin_orbit_coupling_included": true, "bare_ionisation_energy_eV": 8.61, "bare_electron_affinity_eV": 3.25}, "fit": "2 cells of InTaO₄(11-1) on 2 of Ag₂BaGeS₄(001), with [101] along [010], in 92.8 Å² and 240 atoms; the film is strained by +1.0% and −3.3% in the plane and +1.2% along its normal", "values": {"valence_offset_eV": -3.04, "conduction_offset_eV": 0.7, "work_of_separation_J_per_m2": 0.66, "shortest_distance_across_A": 2.37, "interface_dipole_eV": 0.19, "alignment": "straddling (type I), with the lower conduction edge in Ag₂BaGeS₄ and the higher valence edge in Ag₂BaGeS₄"}, "standard_errors": {}, "definitions": {"valence_offset_eV": "The film's valence edge less the substrate's.", "conduction_offset_eV": "The film's conduction edge less the substrate's.", "work_of_separation_J_per_m2": "The energy to part the interface into two relaxed slabs, with the film still strained.", "shortest_distance_across_A": "The shortest distance between an atom of the substrate and one of the film.", "interface_dipole_eV": "How far joining raises the film's levels against the substrate's, from where a common vacuum level puts them."}, "search": ["the learned potential PET-MAD, with D3's dispersion, relaxed 32 placings, and has a work of separation of 0.63 J/m² for this one", "Ag₂BaGeS₄ ends, before relaxing and in one cell of its face, in Ag, S₂ at 0.7 Å, BaGe at 2.0 Å (the cut goes through a plane of Ag₂, and leaves it partly filled, with Ag)", "InTaO₄ ends, before relaxing and in one cell of its face, in O₂, O at 0.4 Å, InTaO at 1.0 Å, InTaO at 1.3 Å"], "other_endings": [], "bonding": "shortest distance across 2.37 Å (O–Ag, the film's atom first); contacts within 1.17 times their covalent radii and 0.7 Å of both atoms' shortest: O–Ag 1.1 per nm² at 2.37 Å, In–S 2.2 per nm² at 2.66–2.71 Å, Ta–S 1.1 per nm² at 2.71 Å, O–Ba 2.2 per nm² at 2.71–2.89 Å", "structure": {"cell_A": [[6.813, 0.0, 0.0], [0.0, 13.625, 0.0], [0.0, 0.0, 56.0]], "symbols": "Ag S S Ba Ge S S Ag Ag S S Ba Ge S S Ag Ag S S Ba Ge S S Ag Ag S S Ba Ge S S Ag Ag S S Ba Ge S S Ag Ag S S Ba Ge S S Ag Ag S S Ba Ge S S Ag Ag S S Ba Ge S S Ag Ag S S Ba Ge S S Ag Ag S S Ba Ge S S Ag Ag S S Ba Ge S S Ag Ag S S Ba Ge S S Ag O O O Ta In O O In Ta O O O O O O Ta In O O In Ta O O O O O O Ta In O O In Ta O O O O O O Ta In O O In Ta O O O O O O Ta In O O In Ta O O O O O O Ta In O O In Ta O O O O O O Ta In O O In Ta O O O O O O Ta In O O In Ta O O O O O O Ta In O O In Ta O O O O O O Ta In O O In Ta O O O O O O Ta In O O In Ta O O O O O O Ta In O O In Ta O O O", "substrate_atoms": 96, "positions_from_the_learned_potential_A": [[6.8, 3.42, 7.23], [5.54, 5.43, 7.14], [1.26, 1.41, 7.15], [3.41, 3.41, 8.57], [6.81, 0.01, 8.31], [5.5, 1.25, 9.65], [1.31, 5.57, 9.63], [3.4, 0.0, 10.44], [6.81, 3.41, 10.34], [2.09, 2.12, 11.22], [4.72, 4.7, 11.22], [0.0, 0.0, 12.45], [3.41, 3.41, 12.45], [2.11, 4.7, 13.7], [4.7, 2.11, 13.7], [0.0, 3.41, 14.45], [3.41, 0.0, 14.45], [5.52, 5.52, 15.2], [1.29, 1.29, 15.2], [3.41, 3.41, 16.45], [0.0, 0.0, 16.45], [5.52, 1.29, 17.7], [1.29, 5.52, 17.7], [3.41, 0.0, 18.45], [0.0, 3.41, 18.45], [2.11, 2.11, 19.2], [4.7, 4.7, 19.2], [0.0, 0.0, 20.45], [3.41, 3.41, 20.45], [2.11, 4.7, 21.7], [4.7, 2.11, 21.7], [0.0, 3.41, 22.45], [3.41, 0.0, 22.45], [5.52, 5.52, 23.2], [1.29, 1.29, 23.2], [3.41, 3.41, 24.45], [0.0, 0.0, 24.45], [5.53, 1.34, 25.66], [1.34, 5.51, 25.65], [3.38, 0.05, 26.47], [0.13, 3.39, 26.36], [2.16, 2.14, 27.31], [4.87, 4.62, 27.19], [6.67, 0.15, 28.48], [3.53, 3.45, 28.5], [2.28, 4.96, 29.47], [4.65, 2.15, 29.9], [3.33, 0.07, 29.42], [6.8, 10.23, 7.23], [5.54, 12.24, 7.14], [1.26, 8.23, 7.15], [3.41, 10.22, 8.57], [6.81, 6.82, 8.31], [5.5, 8.07, 9.65], [1.31, 12.38, 9.63], [3.4, 6.81, 10.44], [6.81, 10.23, 10.34], [2.09, 8.93, 11.22], [4.72, 11.51, 11.22], [0.0, 6.81, 12.45], [3.41, 10.22, 12.45], [2.11, 11.51, 13.7], [4.7, 8.93, 13.7], [0.0, 10.22, 14.45], [3.41, 6.81, 14.45], [5.52, 12.33, 15.2], [1.29, 8.11, 15.2], [3.41, 10.22, 16.45], [0.0, 6.81, 16.45], [5.52, 8.11, 17.7], [1.29, 12.33, 17.7], [3.41, 6.81, 18.45], [0.0, 10.22, 18.45], [2.11, 8.93, 19.2], [4.7, 11.51, 19.2], [0.0, 6.81, 20.45], [3.41, 10.22, 20.45], [2.11, 11.51, 21.7], [4.7, 8.93, 21.7], [0.0, 10.22, 22.45], [3.41, 6.81, 22.45], [5.52, 12.33, 23.2], [1.29, 8.11, 23.2], [3.41, 10.22, 24.45], [0.0, 6.81, 24.45], [5.52, 8.08, 25.73], [1.29, 12.35, 25.69], [3.45, 6.74, 26.28], [6.8, 10.23, 26.48], [2.03, 8.86, 27.17], [4.69, 11.55, 27.07], [6.58, 6.72, 28.96], [3.25, 10.37, 28.29], [1.87, 11.69, 29.28], [4.58, 9.2, 29.6], [3.23, 7.16, 29.16], [5.39, 4.64, 48.86], [1.26, 4.61, 48.71], [3.58, 6.76, 48.62], [3.35, 10.35, 47.92], [1.64, 6.61, 48.02], [6.45, 7.21, 48.03], [1.91, 8.9, 48.03], [6.77, 9.36, 47.49], [4.95, 6.03, 47.68], [4.7, 9.21, 47.11], [3.59, 4.55, 46.82], [6.33, 4.66, 46.5], [1.82, 6.51, 45.88], [4.57, 6.58, 45.75], [0.1, 8.65, 45.45], [3.18, 5.18, 45.01], [4.87, 8.52, 44.96], [2.85, 9.08, 44.8], [1.78, 3.94, 44.68], [6.56, 4.47, 44.43], [1.48, 7.84, 44.45], [4.51, 4.35, 43.96], [0.01, 6.44, 43.73], [2.76, 6.51, 43.56], [5.07, 8.4, 42.81], [1.01, 8.48, 42.64], [3.33, 10.55, 42.4], [6.39, 7.05, 41.91], [1.31, 10.43, 41.85], [2.68, 4.15, 41.71], [4.99, 5.83, 41.58], [2.96, 6.36, 41.44], [4.7, 9.74, 41.38], [0.94, 6.24, 40.89], [3.26, 8.32, 40.65], [6.0, 8.39, 40.48], [1.5, 10.28, 39.73], [4.25, 10.36, 39.57], [3.17, 5.62, 39.32], [2.82, 8.93, 38.83], [1.15, 5.5, 38.78], [5.93, 6.03, 38.64], [1.42, 7.72, 38.51], [6.2, 8.24, 38.36], [4.53, 4.81, 38.31], [4.18, 8.12, 37.82], [6.5, 10.2, 37.58], [2.43, 10.27, 37.41], [1.34, 5.35, 36.66], [4.08, 5.41, 36.48], [6.41, 7.51, 36.25], [2.62, 4.0, 35.75], [4.37, 7.38, 35.75], [2.34, 7.91, 35.51], [4.69, 9.59, 35.43], [2.68, 10.16, 35.31], [0.95, 6.68, 35.23], [0.64, 10.02, 34.8], [6.28, 5.26, 34.51], [2.23, 5.32, 34.3], [4.57, 7.29, 33.63], [0.47, 7.29, 33.42], [2.9, 9.55, 33.14], [5.81, 5.84, 32.67], [0.84, 9.26, 32.81], [5.7, 9.76, 32.35], [4.35, 4.68, 32.27], [2.32, 5.26, 32.14], [4.15, 8.45, 32.17], [0.33, 5.14, 31.61], [2.66, 7.38, 31.57], [5.47, 7.17, 31.29], [1.98, 11.45, 48.86], [4.67, 11.42, 48.71], [0.17, 13.57, 48.62], [6.76, 3.54, 47.92], [5.05, 13.42, 48.02], [3.04, 0.4, 48.03], [5.31, 2.09, 48.03], [3.36, 2.55, 47.49], [1.54, 12.84, 47.68], [1.3, 2.39, 47.11], [0.18, 11.36, 46.82], [2.93, 11.47, 46.5], [5.22, 13.32, 45.88], [1.16, 13.39, 45.75], [3.5, 1.84, 45.45], [6.59, 11.99, 45.01], [1.46, 1.71, 44.96], [6.25, 2.26, 44.8], [5.18, 10.75, 44.68], [3.16, 11.29, 44.43], [4.88, 1.02, 44.45], [1.11, 11.16, 43.96], [3.42, 13.25, 43.73], [6.17, 13.32, 43.56], [1.67, 1.59, 42.81], [4.42, 1.66, 42.64], [6.74, 3.74, 42.4], [2.98, 0.24, 41.91], [4.72, 3.62, 41.85], [6.09, 10.96, 41.71], [1.59, 12.65, 41.58], [6.37, 13.18, 41.44], [1.29, 2.93, 41.38], [4.35, 13.05, 40.89], [6.66, 1.51, 40.65], [2.6, 1.58, 40.48], [4.91, 3.47, 39.73], [0.85, 3.55, 39.57], [6.57, 12.43, 39.32], [6.22, 2.12, 38.83], [4.55, 12.31, 38.78], [2.52, 12.84, 38.64], [4.83, 0.9, 38.51], [2.8, 1.43, 38.36], [1.13, 11.62, 38.31], [0.78, 1.31, 37.82], [3.09, 3.39, 37.58], [5.84, 3.46, 37.41], [4.75, 12.16, 36.66], [0.69, 12.23, 36.5], [3.0, 0.72, 36.26], [6.05, 10.83, 35.78], [0.95, 0.58, 35.81], [5.74, 1.12, 35.56], [1.22, 2.79, 35.39], [5.98, 3.3, 35.26], [4.35, 13.52, 35.24], [3.96, 3.18, 34.7], [2.96, 12.1, 34.51], [5.71, 12.18, 34.36], [1.14, 0.34, 33.73], [3.93, 0.51, 33.42], [6.13, 2.56, 33.08], [2.62, 12.63, 32.62], [4.07, 2.48, 32.57], [2.04, 2.93, 32.23], [1.14, 11.44, 32.31], [5.95, 12.0, 32.28], [0.71, 1.49, 32.33], [4.02, 11.94, 31.65], [6.38, 0.32, 31.31], [2.18, 0.42, 31.42]], "relaxed_positions_A": [[6.8, 3.42, 7.23], [5.54, 5.43, 7.14], [1.26, 1.41, 7.15], [3.41, 3.41, 8.57], [6.81, 0.01, 8.31], [5.5, 1.25, 9.65], [1.31, 5.57, 9.63], [3.4, 0.0, 10.44], [6.81, 3.41, 10.34], [2.09, 2.12, 11.22], [4.72, 4.7, 11.22], [0.0, 0.0, 12.45], [3.41, 3.41, 12.45], [2.11, 4.7, 13.7], [4.7, 2.11, 13.7], [0.0, 3.41, 14.45], [3.41, 0.0, 14.45], [5.52, 5.52, 15.2], [1.29, 1.29, 15.2], [3.41, 3.41, 16.45], [0.0, 0.0, 16.45], [5.52, 1.29, 17.7], [1.29, 5.52, 17.7], [3.41, 0.0, 18.45], [0.0, 3.41, 18.45], [2.11, 2.11, 19.2], [4.7, 4.7, 19.2], [0.0, 0.0, 20.45], [3.41, 3.41, 20.45], [2.11, 4.7, 21.7], [4.7, 2.11, 21.7], [0.0, 3.41, 22.45], [3.41, 0.0, 22.45], [5.52, 5.52, 23.2], [1.29, 1.29, 23.2], [3.41, 3.41, 24.45], [0.0, 0.0, 24.45], [5.53, 1.34, 25.67], [1.31, 5.53, 25.71], [3.38, 0.07, 26.44], [0.14, 3.36, 26.35], [2.17, 2.15, 27.36], [4.86, 4.62, 27.19], [6.67, 0.12, 28.47], [3.54, 3.47, 28.53], [2.28, 4.99, 29.5], [4.68, 2.17, 29.93], [3.34, 0.11, 29.39], [6.8, 10.23, 7.23], [5.54, 12.24, 7.14], [1.26, 8.23, 7.15], [3.41, 10.22, 8.57], [6.81, 6.82, 8.31], [5.5, 8.07, 9.65], [1.31, 12.38, 9.63], [3.4, 6.81, 10.44], [6.81, 10.23, 10.34], [2.09, 8.93, 11.22], [4.72, 11.51, 11.22], [0.0, 6.81, 12.45], [3.41, 10.22, 12.45], [2.11, 11.51, 13.7], [4.7, 8.93, 13.7], [0.0, 10.22, 14.45], [3.41, 6.81, 14.45], [5.52, 12.33, 15.2], [1.29, 8.11, 15.2], [3.41, 10.22, 16.45], [0.0, 6.81, 16.45], [5.52, 8.11, 17.7], [1.29, 12.33, 17.7], [3.41, 6.81, 18.45], [0.0, 10.22, 18.45], [2.11, 8.93, 19.2], [4.7, 11.51, 19.2], [0.0, 6.81, 20.45], [3.41, 10.22, 20.45], [2.11, 11.51, 21.7], [4.7, 8.93, 21.7], [0.0, 10.22, 22.45], [3.41, 6.81, 22.45], [5.52, 12.33, 23.2], [1.29, 8.11, 23.2], [3.41, 10.22, 24.45], [0.0, 6.81, 24.45], [5.52, 8.07, 25.74], [1.28, 12.37, 25.72], [3.45, 6.74, 26.19], [6.8, 10.24, 26.46], [2.04, 8.87, 27.2], [4.68, 11.55, 27.06], [6.58, 6.75, 28.86], [3.25, 10.38, 28.32], [1.89, 11.7, 29.33], [4.61, 9.21, 29.61], [3.22, 7.19, 29.08], [5.39, 4.64, 48.88], [1.27, 4.61, 48.72], [3.58, 6.76, 48.63], [3.36, 10.36, 47.93], [1.65, 6.61, 48.04], [6.45, 7.21, 48.05], [1.91, 8.9, 48.04], [6.77, 9.36, 47.5], [4.95, 6.03, 47.69], [4.71, 9.21, 47.12], [3.59, 4.55, 46.83], [6.34, 4.66, 46.52], [1.82, 6.51, 45.9], [4.57, 6.58, 45.76], [0.1, 8.65, 45.47], [3.18, 5.18, 45.02], [4.88, 8.52, 44.97], [2.85, 9.08, 44.82], [1.78, 3.94, 44.7], [6.57, 4.48, 44.45], [1.48, 7.84, 44.46], [4.52, 4.35, 43.97], [0.02, 6.44, 43.74], [2.77, 6.51, 43.57], [5.08, 8.4, 42.82], [1.01, 8.48, 42.66], [3.34, 10.56, 42.41], [6.39, 7.05, 41.92], [1.31, 10.43, 41.87], [2.69, 4.15, 41.73], [5.0, 5.84, 41.6], [2.97, 6.37, 41.45], [4.7, 9.74, 41.4], [0.94, 6.24, 40.91], [3.26, 8.32, 40.67], [6.01, 8.4, 40.5], [1.51, 10.28, 39.75], [4.26, 10.36, 39.58], [3.17, 5.62, 39.34], [2.82, 8.94, 38.85], [1.15, 5.5, 38.79], [5.93, 6.03, 38.65], [1.43, 7.72, 38.52], [6.21, 8.25, 38.38], [4.54, 4.81, 38.32], [4.19, 8.12, 37.83], [6.5, 10.2, 37.59], [2.44, 10.28, 37.42], [1.34, 5.35, 36.67], [4.09, 5.41, 36.5], [6.41, 7.52, 36.27], [2.63, 4.0, 35.76], [4.38, 7.38, 35.75], [2.35, 7.91, 35.53], [4.69, 9.59, 35.45], [2.68, 10.16, 35.31], [0.95, 6.68, 35.24], [0.64, 10.0, 34.8], [6.27, 5.28, 34.54], [2.23, 5.33, 34.32], [4.56, 7.3, 33.64], [0.48, 7.29, 33.44], [2.93, 9.57, 33.16], [5.82, 5.84, 32.68], [0.87, 9.25, 32.78], [5.71, 9.76, 32.34], [4.35, 4.69, 32.31], [2.33, 5.28, 32.14], [4.16, 8.46, 32.17], [0.33, 5.11, 31.67], [2.63, 7.43, 31.59], [5.46, 7.16, 31.29], [1.99, 11.45, 48.88], [4.67, 11.42, 48.72], [0.18, 13.58, 48.63], [6.77, 3.54, 47.93], [5.05, 13.42, 48.04], [3.05, 0.4, 48.05], [5.32, 2.09, 48.04], [3.37, 2.55, 47.5], [1.55, 12.84, 47.69], [1.3, 2.4, 47.12], [0.19, 11.36, 46.83], [2.93, 11.48, 46.52], [5.23, 13.33, 45.9], [1.17, 13.4, 45.76], [3.51, 1.84, 45.47], [6.59, 11.99, 45.02], [1.47, 1.71, 44.97], [6.26, 2.27, 44.82], [5.19, 10.76, 44.7], [3.16, 11.29, 44.45], [4.89, 1.03, 44.46], [1.11, 11.17, 43.97], [3.42, 13.25, 43.74], [6.17, 13.33, 43.57], [1.67, 1.59, 42.82], [4.42, 1.67, 42.66], [6.74, 3.74, 42.41], [2.99, 0.24, 41.92], [4.72, 3.62, 41.87], [6.1, 10.96, 41.73], [1.59, 12.65, 41.6], [6.37, 13.18, 41.45], [1.3, 2.93, 41.4], [4.35, 13.05, 40.91], [6.67, 1.51, 40.67], [2.6, 1.58, 40.5], [4.91, 3.47, 39.75], [0.85, 3.55, 39.58], [6.58, 12.44, 39.34], [6.23, 2.12, 38.85], [4.56, 12.32, 38.79], [2.52, 12.84, 38.65], [4.83, 0.91, 38.52], [2.8, 1.43, 38.38], [1.13, 11.62, 38.32], [0.78, 1.31, 37.83], [3.1, 3.39, 37.59], [5.85, 3.46, 37.42], [4.75, 12.16, 36.67], [0.7, 12.23, 36.51], [3.01, 0.73, 36.28], [6.06, 10.83, 35.78], [0.96, 0.58, 35.81], [5.75, 1.12, 35.59], [1.23, 2.79, 35.42], [5.99, 3.31, 35.26], [4.35, 13.52, 35.26], [3.96, 3.17, 34.71], [2.96, 12.12, 34.54], [5.72, 12.18, 34.37], [1.15, 0.36, 33.74], [3.94, 0.51, 33.44], [6.14, 2.56, 33.11], [2.64, 12.64, 32.63], [4.09, 2.48, 32.55], [2.05, 2.94, 32.25], [1.15, 11.44, 32.34], [5.97, 12.0, 32.28], [0.72, 1.5, 32.34], [4.03, 11.95, 31.67], [6.39, 0.32, 31.33], [2.18, 0.42, 31.43]], "largest_force_eV_per_A": 0.011}, "notes_on_the_results": {"warnings": ["Ag₂BaGeS₄'s bare levels, and so the dipole, are those of its partly filled plane, and may be far from a real surface's. So may the line-up, where the crystals hardly bond.", "The joined cell has rearranged, moving an atom of Ag in Ag₂BaGeS₄ by 1.4 Å, and another search could end elsewhere."]}, "run_times": ["structure search with the learned potential PET-MAD and D3 (240 atoms): 622 s on 16 vCPUs (AMD EPYC).", "r²SCAN+rVV10 potentials and edges of a bulk crystal in our DFT code, 2 runs (8 to 12 atoms): 5 s each on 16 vCPUs (AMD EPYC).", "HSE06 band edges of a bulk crystal in our DFT code, 2 runs (8 to 12 atoms): 8 to 12 s each on 16 vCPUs (AMD EPYC).", "r²SCAN+rVV10 relaxation of a slab in our DFT code, 3 runs (96 to 240 atoms): 83 to 2,245 s each on 16 vCPUs (Intel Xeon).", "r²SCAN+rVV10 single point of a slab in our DFT code, 3 runs (96 to 240 atoms): 94 to 596 s each on 16 vCPUs (AMD EPYC, Intel Xeon)."]}